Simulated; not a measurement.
{"formula": "V4Mo3Ru", "space_group": "P4/mmm", "property": "orbital make-up of the electronic states", "method": {"name": "r²SCAN, with Löwdin's projections of the states", "program": "our DFT code", "known_error": "In our tests on 61 crystals, our DFT code and VASP agreed within 0.05 eV on a centre and 1 point on a share nine times in ten, but another choice of orbitals often changes a share by 10 to 60% of itself, and typically moves a centre by 0.1 eV, or by 0.3 for an early metal's d and 0.7 for a metal's p."}, "notes": ["Our DFT code projects the states on free atoms' orbitals, made orthogonal by Löwdin's method, and our own script averages over energy, so counts and shares are approximate.", "A shell's centre is the mean energy of the middle 80% of its filled states, over all its element's atoms, and its marks are the means around their 10% and 90% points. Its count includes its share of the bonds, so a formally empty shell has one too.", "Energies are from the Fermi level, and states are counted down to −12 eV, or −17 for V 3d and Mo 4d. A shell may have gaps between its marks, so its centre is a mean and needn't be a level. Weight in a distant band can pull a mark far out, and the centre too.", "Densities of states are of both spins, and are converged to about 5%, except beside narrow peaks and in dips. Those at the Fermi level are averaged over about 0.1 eV, so beside a steep edge they take in its tail.", "The rest of the states lies in shells that aren't named, such as most elements' outer s, or in no orbital, as between the atoms. Most metals' empty p shells aren't projected on, so their neighbours' counts and shares take in part of that weight."], "values": {"filled_shells": {"V 3d": {"electrons_per_atom": 3.8, "centre_eV": -1.98, "lower_mark_eV": -3.9, "upper_mark_eV": -0.6}, "Mo 4d": {"electrons_per_atom": 5.4, "centre_eV": -2.39, "lower_mark_eV": -4.2, "upper_mark_eV": -0.8}, "Ru 4d": {"electrons_per_atom": 7.3, "centre_eV": -3.12, "lower_mark_eV": -4.4, "upper_mark_eV": -1.3}}, "states_at_the_fermi_level_per_eV_per_atom": 0.51, "mean_states_per_eV_per_atom_in_ranges_from_the_fermi_level": {"−1.5 to 0 eV": 1.15, "−0.3 to 0 eV": 0.55, "0 to 0.3 eV": 0.52, "0 to 1.5 eV": 0.92}, "shares_at_the_fermi_level_percent": {"V 3d": 44, "Mo 4d": 32, "Ru 4d": 8, "the rest": 17}, "states_at_the_fermi_level_per_eV_per_atom_of_its_element": {"V 3d": 0.44, "Mo 4d": 0.43, "Ru 4d": 0.34}}, "structure": {"cell": {"a": 4.299, "c": 6.07}, "sites": [["V", "4i", 0, 0.5, 0.2512], ["Mo", "1a", 0, 0, 0], ["Mo", "1b", 0, 0, 0.5], ["Mo", "1c", 0.5, 0.5, 0], ["Ru", "1d", 0.5, 0.5, 0.5]], "relaxed_in": "r²SCAN", "starting_structure": "a guess, made by putting other elements into another crystal's structure, and relaxing or resizing it with learned potentials"}, "ground_state": {"method": "r²SCAN", "program": "our DFT code", "energy_above_hull_meV_per_atom": 0, "magnetic_order": "none"}, "notes_on_the_results": {"notes": ["Within 1.5 eV of the Fermi level the density of states, per eV and atom and averaged over about 0.1 eV, is highest (1.68) at −0.95 eV. Within 1.5 eV of the Fermi level it is lowest (0.45) at +0.50 eV."]}, "run_times": {"this_property": ["Our DFT code, r²SCAN single point with density of states (8 atoms, 384 k-points, 2,475-point k-mesh for the density of states): 39 s on 4 vCPUs (AMD EPYC)."]}}